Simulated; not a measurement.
{"material": "I4/mmm La₂BiO₂(103) on I-42d CuAlTe₂(110)", "family": "metals on semiconductors and insulators", "design": {"substrate": "CuAlTe2", "film": "La2BiO2", "fit": 1}, "method": "One abrupt interface between two stoichiometric slabs in vacuum, at 0 K, with the film strained to the substrate. Each crystal was relaxed beforehand in r²SCAN+rVV10 in VASP. The learned potential PET-MAD ranked its faces and endings, and with D3 chose the arrangement, and but for a ferromagnet set the film's thinning and inner displacements and each slab's far face, which DFT holds as they are. r²SCAN+rVV10 in our DFT code (PAW, 480 eV, dipole correction) relaxed up to 6 Å on each side of the interface, and the same atoms of each slab alone, for up to three pairs of endings. The values are those of the pair with the highest work of separation less what its two cuts cost in the potential. Band edges are those of the unstrained bulk crystals in HSE06, plus any spin–orbit shift from r²SCAN in VASP, lined up by the atoms' potentials in each slab's middle, and followed to the interface along any field there.", "check_against_measurements": {"summary": "The barriers were compared with published measurements on 249 pairs, whatever face was measured and with a pair's two barriers related by its measured gap, and were 0.45 eV off for electrons and 0.53 for holes (root mean square), with the largest misses on wide gaps. Their differences between two substrates under one metal beat predicting none, though for electrons only narrowly without the gaps of over 5 eV, but those between two metals on one substrate didn't: they were 0.44 eV off against 0.38, though 70% of those measured at 0.2 eV or more had the right sign. The works were compared with those of 62 pairs, mostly from liquid drops on ceramics or glass and then raised by 28% (the median by which the solid metals' calculated surface energies exceed their liquids' measured surface tensions), and were 0.76 J/m² too high on average, most of all on nitrides, SiC and diamond, and their differences were worse than predicting none (1.04 against 0.54 J/m²). The dipole is unchecked. Where two metals' barriers were calculated to differ by 0.65 eV or more, the measured difference was typically a third of that, so a ranking of metals is the calculation's, and may not hold in real contacts. The 25 electron barriers that were calculated at 0.6 eV or less, with 1.5 eV or more for holes, were 0.5 eV too low on average. About a fifth of the library was added after this comparison: most of its magnets, ordered alloys and semimetals, every crystal of over 24 atoms, and those with Pr, Nd or a noble gas. Eleven electron barriers with those metals, seven of them Cr's, were then 0.77 eV off, or 0.43 without Cr on BN, which was 2.2 eV too low. Three more were stopped unfinished.", "properties": {"electron barrier": {"bar": "missed, with an error in a change of substrate of 0.63 eV, against a bar of 0.40 and 1.31 for predicting no change", "least_change_taken_as_resolved": "0.65 eV"}, "hole barrier": {"bar": "missed, with an error in a change of substrate of 0.80 eV, against a bar of 0.40 and 1.71 for predicting no change", "least_change_taken_as_resolved": "0.8 eV"}}, "failed": {"a barrier's change between two metals on one substrate": "an error of 0.44 eV, against a bar of 0.40 and 0.38 for predicting no change", "work of separation": "an error in a change of 1.04 J/m², against a bar of 0.45 and 0.54 for predicting no change"}}, "known_limit": "Against measurements of liquid metals on crystals with a gap, this method's works of separation did worse than predicting no change. They are those of ideal, clean faces, and can be many times the measured ones, above all on diamond, SiC and nitrides. Our DFT code often warns that a k-mesh, which is shifted off Γ, lacks the crystal's symmetry. For 107 bulk crystals with that warning, the HSE06 gaps were within 0.1 eV of VASP's. Its effect on the slabs is untested.", "warnings": ["Nothing tests whether the two crystals would react, or whether this interface could be grown. Other faces, endings or oxygen contents can give very different values."], "substrate": {"formula": "CuAlTe2", "space_group": "I-42d", "lattice_lengths_A": [6.017, 6.017, 11.96], "face": "(110)", "cells_in_the_ending": 1, "outer_planes_before_relaxing": "CuAlTe₂, CuAlTe₂ at 2.2 Å", "hse06_gap_eV": 2.11, "spin_orbit_coupling_included": true, "bare_ionisation_energy_eV": 5.32, "bare_electron_affinity_eV": 3.21}, "film": {"formula": "La2BiO2", "space_group": "I4/mmm", "lattice_lengths_A": [4.058, 4.058, 14.129], "face": "(103)", "cells_in_the_ending": 1, "outer_planes_before_relaxing": "O, La₂Bi at 0.8 Å, O at 1.5 Å", "bare_work_function_eV": 2.89}, "fit": "4 cells of La₂BiO₂(103) on 3 of CuAlTe₂(110), with [010] along [1-10], in 152.7 Å² and 188 atoms; the film is strained by +4.9% and −3.8% in the plane and −0.6% along its normal", "values": {"electron_barrier_eV": 1.47, "hole_barrier_eV": 0.64, "work_of_separation_J_per_m2": 0.77, "shortest_distance_across_A": 1.76, "interface_dipole_eV": -1.79}, "standard_errors": {}, "definitions": {"electron_barrier_eV": "The substrate's conduction edge less the Fermi level.", "hole_barrier_eV": "The Fermi level less the substrate's valence edge.", "work_of_separation_J_per_m2": "The energy to part the interface into two relaxed slabs, with the film still strained.", "shortest_distance_across_A": "The shortest distance between an atom of the substrate and one of the film.", "interface_dipole_eV": "How far joining raises the film's levels against the substrate's, from where a common vacuum level puts them."}, "search": ["the learned potential PET-MAD, with D3's dispersion, relaxed 32 placings, and has a work of separation of 0.75 J/m² for this one", "CuAlTe₂ ends, before relaxing and in one cell of its face, in CuAlTe₂, CuAlTe₂ at 2.2 Å", "La₂BiO₂ ends, before relaxing and in one cell of its face, in O, La₂Bi at 0.8 Å, O at 1.5 Å"], "other_endings": [], "bonding": "shortest distance across 1.76 Å (O–Al, the film's atom first); contacts within 1.17 times their covalent radii and 0.7 Å of both atoms' shortest: O–Al 0.7 per nm² at 1.76 Å, O–Cu 0.7 per nm² at 2.07 Å, Bi–Al 1.3 per nm² at 2.78–2.84 Å, Bi–Cu 0.7 per nm² at 2.96 Å, La–Te 5.9 per nm² at 3.13–3.93 Å, La–Al 0.7 per nm² at 3.40 Å, La–Cu 0.7 per nm² at 3.50 Å", "structure": {"cell_A": [[4.933, 6.934, 0.0], [-17.085, 6.934, 0.0], [0.0, 0.0, 43.2]], "symbols": "Te Cu Al Te Te Cu Al Te Te Cu Al Te Te Cu Al Te Te Cu Al Te Te Cu Al Te Te Cu Al Te Te Cu Al Te Te Cu Al Te Te Cu Al Te Te Cu Al Te Te Cu Al Te Te Cu Al Te Te Cu Al Te Te Cu Al Te Te Cu Al Te Te Cu Al Te Te Cu Al Te Te Cu Al Te Te Cu Al Te Te Cu Al Te Te Cu Al Te Te Cu Al Te Te Cu Al Te Te Cu Al Te Te Cu Al Te Te Cu Al Te O La Bi La O O La Bi La O O La Bi La O O La Bi La O O La Bi La O O La Bi La O O La Bi La O O La Bi La O O La Bi La O O La Bi La O O La Bi La O O La Bi La O O La Bi La O O La Bi La O O La Bi La O O La Bi La O", "substrate_atoms": 108, "positions_from_the_learned_potential_A": [[-12.34, 6.09, 6.89], [-0.4, 0.31, 7.59], [-7.87, 10.58, 7.68], [-9.84, 9.5, 6.55], [-10.93, 12.93, 9.06], [-10.59, 10.33, 8.84], [-13.43, 7.01, 9.06], [-5.91, 9.62, 9.08], [-9.69, 9.53, 11.14], [-7.25, 10.41, 11.13], [-12.16, 13.83, 11.19], [-12.24, 6.05, 11.22], [-6.08, 9.5, 13.27], [-13.42, 6.93, 13.3], [-10.95, 10.4, 13.3], [-10.91, 13.03, 13.34], [-12.18, 6.1, 15.39], [-12.15, 13.87, 15.43], [-7.28, 10.4, 15.43], [-9.75, 9.5, 15.47], [-10.96, 12.97, 17.52], [-10.95, 10.4, 17.56], [-13.42, 6.93, 17.56], [-6.04, 9.56, 17.6], [-9.82, 9.63, 19.73], [-7.4, 10.5, 19.58], [-12.11, 13.82, 19.77], [-12.3, 6.13, 19.77], [-6.02, 9.51, 21.5], [-13.54, 6.9, 21.96], [-10.97, 10.31, 22.04], [-11.06, 12.98, 22.12], [-12.38, 5.54, 23.85], [-10.23, 6.67, 23.31], [-6.68, 9.97, 23.99], [-9.48, 9.02, 23.84], [2.34, 6.09, 6.89], [-2.81, 7.24, 7.59], [1.87, 3.65, 7.68], [-0.09, 2.57, 6.55], [-1.19, 6.0, 9.06], [-0.84, 3.4, 8.84], [1.24, 7.01, 9.06], [-13.24, 9.62, 9.08], [0.06, 2.6, 11.14], [-14.59, 10.41, 11.13], [-2.42, 6.9, 11.19], [2.44, 6.05, 11.22], [-13.42, 9.5, 13.27], [1.26, 6.93, 13.3], [-1.2, 3.47, 13.3], [-1.17, 6.1, 13.34], [2.5, 6.1, 15.39], [-2.41, 6.93, 15.43], [-14.62, 10.4, 15.43], [-0.01, 2.57, 15.47], [-1.21, 6.04, 17.52], [-1.2, 3.47, 17.56], [1.26, 6.93, 17.56], [-13.38, 9.56, 17.6], [0.12, 2.59, 19.64], [-14.5, 10.31, 19.87], [-2.38, 6.9, 19.69], [2.51, 5.99, 19.72], [-13.5, 9.48, 22.17], [1.29, 6.98, 21.72], [-1.22, 3.51, 21.69], [-1.13, 6.14, 21.86], [2.09, 6.18, 24.03], [4.54, 6.89, 24.17], [2.11, 3.57, 24.3], [-0.3, 2.58, 23.96], [-5.0, 6.09, 6.89], [-10.15, 7.24, 7.59], [-5.47, 3.65, 7.68], [-2.5, 9.5, 6.55], [-8.53, 6.0, 9.06], [-8.18, 3.4, 8.84], [-6.09, 7.01, 9.06], [-3.5, 2.68, 9.08], [-2.35, 9.53, 11.14], [-4.85, 3.47, 11.13], [-9.76, 6.9, 11.19], [-4.9, 6.05, 11.22], [-3.68, 2.57, 13.27], [-6.08, 6.93, 13.3], [-3.61, 10.4, 13.3], [-8.51, 6.1, 13.34], [-4.84, 6.1, 15.39], [-9.75, 6.93, 15.43], [-4.87, 3.47, 15.43], [-2.41, 9.5, 15.47], [-8.55, 6.04, 17.52], [-3.61, 10.4, 17.56], [-6.08, 6.93, 17.56], [-3.63, 2.63, 17.6], [-2.26, 9.49, 19.48], [-4.8, 3.4, 19.72], [-9.82, 7.0, 19.61], [-4.81, 5.95, 19.59], [-3.64, 2.62, 21.84], [-6.08, 6.99, 21.48], [-8.53, 3.49, 21.46], [-8.45, 6.06, 21.61], [-4.75, 6.54, 23.57], [-2.3, 7.32, 23.85], [-4.74, 4.01, 23.84], [-7.18, 2.96, 23.58], [-2.02, 7.86, 36.65], [-3.75, 9.09, 35.77], [1.02, 5.7, 35.54], [-4.99, 2.14, 36.05], [-6.75, 3.39, 35.18], [-3.85, 9.16, 33.51], [2.86, 7.0, 32.74], [-0.69, 6.91, 33.04], [-6.86, 3.47, 32.75], [2.36, 4.74, 32.02], [2.51, 7.21, 30.46], [0.69, 8.4, 29.67], [-2.85, 8.35, 29.76], [2.06, 4.96, 29.72], [0.18, 6.16, 28.94], [0.46, 8.48, 27.32], [-6.39, 2.69, 26.63], [-5.24, 9.56, 26.43], [-0.01, 6.21, 26.62], [-1.85, 7.43, 25.91], [-4.49, 4.39, 36.65], [-6.21, 5.62, 35.77], [-1.45, 2.24, 35.54], [-2.52, 5.6, 36.05], [-4.28, 6.85, 35.18], [-6.32, 5.7, 33.51], [0.4, 3.53, 32.74], [-3.16, 3.44, 33.04], [-4.39, 6.94, 32.75], [-0.1, 1.28, 32.02], [0.05, 3.73, 30.44], [-1.75, 4.94, 29.64], [-5.45, 4.98, 29.46], [-0.43, 1.47, 29.72], [-2.3, 2.7, 28.95], [-1.97, 4.93, 27.25], [-3.77, 6.26, 26.51], [-7.12, 6.21, 27.08], [-2.49, 2.68, 26.62], [-4.34, 3.78, 25.55], [-10.56, 11.32, 36.65], [-12.29, 12.55, 35.77], [-7.53, 9.17, 35.54], [-13.53, 5.6, 36.05], [-15.29, 6.85, 35.18], [-12.39, 12.63, 33.51], [-5.68, 10.46, 32.74], [-9.23, 10.38, 33.04], [-15.4, 6.94, 32.75], [-6.18, 8.21, 32.02], [-5.98, 10.73, 30.45], [-12.7, 5.16, 29.76], [-11.45, 12.05, 29.57], [-6.49, 8.48, 29.71], [-8.31, 9.83, 29.13], [-12.89, 5.37, 27.47], [-14.56, 6.59, 26.35], [3.92, 6.35, 26.94], [-8.54, 10.1, 26.8], [-10.26, 11.37, 26.08], [-13.03, 7.86, 36.65], [-14.76, 9.09, 35.77], [-9.99, 5.7, 35.54], [-11.07, 9.07, 36.05], [-12.82, 10.32, 35.18], [-14.86, 9.16, 33.51], [-8.14, 7.0, 32.74], [-11.7, 6.91, 33.04], [-12.93, 10.4, 32.75], [-8.64, 4.74, 32.02], [-8.45, 7.24, 30.48], [-10.23, 8.56, 29.77], [-13.88, 8.57, 29.64], [-8.98, 4.98, 29.72], [-10.76, 6.34, 29.05], [-10.38, 8.75, 27.47], [-12.08, 10.04, 26.5], [1.5, 2.86, 27.03], [-10.94, 6.56, 26.68], [-12.65, 7.9, 26.08]], "relaxed_positions_A": [[-12.34, 6.09, 6.89], [-0.4, 0.31, 7.59], [-7.87, 10.58, 7.68], [-9.84, 9.5, 6.55], [-10.93, 12.93, 9.06], [-10.59, 10.33, 8.84], [-13.43, 7.01, 9.06], [-5.91, 9.62, 9.08], [-9.69, 9.53, 11.14], [-7.25, 10.41, 11.13], [-12.16, 13.83, 11.19], [-12.24, 6.05, 11.22], [-6.08, 9.5, 13.27], [-13.42, 6.93, 13.3], [-10.95, 10.4, 13.3], [-10.91, 13.03, 13.34], [-12.18, 6.1, 15.39], [-12.15, 13.87, 15.43], [-7.28, 10.4, 15.43], [-9.75, 9.5, 15.47], [-10.96, 12.97, 17.52], [-10.95, 10.4, 17.56], [-13.42, 6.93, 17.56], [-6.04, 9.56, 17.6], [-9.82, 9.63, 19.72], [-7.4, 10.51, 19.59], [-12.12, 13.81, 19.78], [-12.31, 6.13, 19.78], [-6.03, 9.53, 21.52], [-13.54, 6.9, 21.96], [-10.99, 10.27, 22.05], [-11.05, 12.95, 22.12], [-12.38, 5.56, 23.88], [-10.25, 6.67, 23.29], [-6.61, 10.02, 24.02], [-9.49, 9.01, 23.85], [2.34, 6.09, 6.89], [-2.81, 7.24, 7.59], [1.87, 3.65, 7.68], [-0.09, 2.57, 6.55], [-1.19, 6.0, 9.06], [-0.84, 3.4, 8.84], [1.24, 7.01, 9.06], [-13.24, 9.62, 9.08], [0.06, 2.6, 11.14], [-14.59, 10.41, 11.13], [-2.42, 6.9, 11.19], [2.44, 6.05, 11.22], [-13.42, 9.5, 13.27], [1.26, 6.93, 13.3], [-1.2, 3.47, 13.3], [-1.17, 6.1, 13.34], [2.5, 6.1, 15.39], [-2.41, 6.93, 15.43], [-14.62, 10.4, 15.43], [-0.01, 2.57, 15.47], [-1.21, 6.04, 17.52], [-1.2, 3.47, 17.56], [1.26, 6.93, 17.56], [-13.38, 9.56, 17.6], [0.12, 2.59, 19.61], [-14.52, 10.33, 19.88], [-2.37, 6.9, 19.7], [2.49, 5.99, 19.74], [-13.54, 9.47, 22.22], [1.27, 7.02, 21.71], [-1.26, 3.51, 21.63], [-1.14, 6.15, 21.9], [2.08, 6.22, 24.03], [4.53, 6.86, 24.11], [1.99, 3.6, 24.33], [-0.36, 2.54, 23.87], [-5.0, 6.09, 6.89], [-10.15, 7.24, 7.59], [-5.47, 3.65, 7.68], [-2.5, 9.5, 6.55], [-8.53, 6.0, 9.06], [-8.18, 3.4, 8.84], [-6.09, 7.01, 9.06], [-3.5, 2.68, 9.08], [-2.35, 9.53, 11.14], [-4.85, 3.47, 11.13], [-9.76, 6.9, 11.19], [-4.9, 6.05, 11.22], [-3.68, 2.57, 13.27], [-6.08, 6.93, 13.3], [-3.61, 10.4, 13.3], [-8.51, 6.1, 13.34], [-4.84, 6.1, 15.39], [-9.75, 6.93, 15.43], [-4.87, 3.47, 15.43], [-2.41, 9.5, 15.47], [-8.55, 6.04, 17.52], [-3.61, 10.4, 17.56], [-6.08, 6.93, 17.56], [-3.63, 2.63, 17.6], [-2.28, 9.49, 19.49], [-4.84, 3.43, 19.68], [-9.82, 7.0, 19.62], [-4.82, 5.97, 19.61], [-3.7, 2.65, 21.8], [-6.09, 7.02, 21.51], [-8.53, 3.49, 21.49], [-8.45, 6.07, 21.63], [-4.78, 6.57, 23.63], [-2.33, 7.34, 23.9], [-4.75, 4.03, 23.85], [-7.18, 2.98, 23.62], [-1.99, 7.84, 36.7], [-3.72, 9.07, 35.83], [1.04, 5.69, 35.59], [-4.96, 2.12, 36.11], [-6.72, 3.37, 35.23], [-3.82, 9.15, 33.57], [2.89, 6.98, 32.8], [-0.67, 6.9, 33.1], [-6.83, 3.46, 32.81], [2.39, 4.73, 32.08], [2.55, 7.19, 30.5], [0.74, 8.36, 29.68], [-2.78, 8.31, 29.86], [2.12, 4.9, 29.76], [0.24, 6.13, 28.95], [0.5, 8.47, 27.32], [-6.36, 2.71, 26.67], [-5.15, 9.71, 26.43], [-0.01, 6.21, 26.63], [-1.85, 7.45, 25.92], [-4.46, 4.37, 36.7], [-6.19, 5.61, 35.83], [-1.42, 2.22, 35.59], [-2.5, 5.59, 36.11], [-4.25, 6.84, 35.23], [-6.29, 5.68, 33.57], [0.42, 3.52, 32.8], [-3.13, 3.43, 33.1], [-4.36, 6.92, 32.81], [-0.08, 1.26, 32.08], [0.08, 3.71, 30.49], [-1.72, 4.93, 29.65], [-5.4, 4.93, 29.52], [-0.36, 1.45, 29.77], [-2.23, 2.67, 28.94], [-1.99, 4.95, 27.26], [-3.78, 6.32, 26.58], [-7.06, 6.08, 27.17], [-2.45, 2.71, 26.62], [-4.31, 3.74, 25.52], [-10.53, 11.31, 36.7], [-12.26, 12.54, 35.83], [-7.5, 9.16, 35.59], [-13.51, 5.59, 36.11], [-15.26, 6.84, 35.23], [-12.36, 12.62, 33.57], [-5.65, 10.45, 32.8], [-9.21, 10.36, 33.1], [-15.37, 6.92, 32.81], [-6.15, 8.2, 32.08], [-5.95, 10.7, 30.51], [-12.67, 5.15, 29.79], [-11.45, 12.02, 29.53], [-6.47, 8.46, 29.75], [-8.28, 9.81, 29.13], [-12.91, 5.39, 27.51], [-14.57, 6.64, 26.44], [3.96, 6.32, 26.97], [-8.54, 10.12, 26.82], [-10.26, 11.39, 26.09], [-13.0, 7.84, 36.7], [-14.73, 9.07, 35.83], [-9.97, 5.69, 35.59], [-11.04, 9.06, 36.11], [-12.8, 10.31, 35.23], [-14.83, 9.15, 33.57], [-8.12, 6.98, 32.8], [-11.67, 6.9, 33.1], [-12.91, 10.39, 32.81], [-8.62, 4.73, 32.08], [-8.42, 7.23, 30.53], [-10.23, 8.55, 29.78], [-13.69, 8.38, 30.08], [-8.95, 4.96, 29.78], [-10.7, 6.3, 29.06], [-10.39, 8.76, 27.48], [-12.09, 10.06, 26.48], [1.53, 2.99, 27.0], [-10.96, 6.56, 26.71], [-12.68, 7.9, 26.12]], "largest_force_eV_per_A": 0.028}, "run_times": ["structure search with the learned potential PET-MAD and D3 (188 atoms): 245 s on 16 vCPUs (AMD EPYC).", "r²SCAN+rVV10 potentials and edges of a bulk crystal in our DFT code (8 atoms): 8 s on 16 vCPUs (AMD EPYC).", "HSE06 band edges of a bulk crystal in our DFT code (8 atoms): 17 s on 16 vCPUs (AMD EPYC).", "r²SCAN+rVV10 relaxation of a slab in our DFT code, 3 runs (80 to 188 atoms): 143 to 1,115 s each on 16 vCPUs (AMD EPYC, Intel Xeon).", "r²SCAN+rVV10 single point of a slab in our DFT code, 3 runs (80 to 188 atoms): 71 to 541 s each on 16 vCPUs (AMD EPYC)."]}